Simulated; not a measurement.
{"series": "Single impacts of Ar at 25 eV on amorphous Al₂O₃, along the normal, aimed at a point 0.1 Å from the middle of the widest gap between the top atoms", "what_changes": "the surface's ending or coverage, and with it the atoms at the aim", "about": "These values are gathered from the members' own records, and the series may have further members that aren't given here. A pair of members is compared in the methods that have both. The methods disagree on it if two put it in opposite orders, each by more than any stated margin, and it's otherwise too close to tell if one is within that margin. Signs are counted likewise. A percentage is null where the mean size is within the margin. Agreement between methods doesn't show that they're right.", "quantities": [{"quantity": "the share of its energy that the projectile takes away, in %", "methods_and_checks": ["Each value is from one trajectory of a neutral atom into a slab at rest, by Born–Oppenheimer dynamics in VASP in the functional that is named. It hasn't been checked against measurements. The periodic cells are small, which can change what leaves and the damage. Such cells were tested against much larger ones with Ar, on a learned potential. Where either cell lost an atom off its top, both lost as many in about 70%. The counts of broken bonds differed by 28% of their mean. Bonds are judged by distance."], "members": [{"member": "a rearranged form of amorphous Al₂O₃ with F", "note": "In r²SCAN: The Ar is reflected, and keeps 2.03 eV (8.1% of its energy). Nothing else leaves within 260 fs. No bond is left broken or new.", "r²SCAN": 8.1}, {"member": "bare amorphous Al₂O₃", "note": "In r²SCAN: The Ar is reflected, and keeps 3.07 eV (12.3% of its energy). Nothing else leaves within 279 fs. Once relaxed, atoms of the slab that have moved by over 1 Å: 1 Al (it began 2.2 Å beneath the host's top). The furthest move is 1.46 Å. Bonds between its remaining atoms that are broken: 2 Al–O. New ones: 5 Al–O (1.94 to 2.13 Å). Its own record lists a doubt.", "r²SCAN": 12.3}]}, {"quantity": "the projectile's greatest depth beneath the top layer of Al atoms, in Å", "methods_and_checks": ["Each value is from one trajectory of a neutral atom into a slab at rest, by Born–Oppenheimer dynamics in VASP in the functional that is named. It hasn't been checked against measurements. That layer's height is the one above which the slab at rest has about one such atom per 30 Å²."], "members": [{"member": "a rearranged form of amorphous Al₂O₃ with F", "note": "Its highest Al, which is bonded to 3 O and 1 F, lies 0.9 Å above that layer, and its highest atom of any kind 2.3 Å.", "r²SCAN": -0.77}, {"member": "bare amorphous Al₂O₃", "note": "Its highest Al, which is bonded to 3 O, lies 0.8 Å above that layer, and its highest atom of any kind 1.3 Å. Its own record lists a doubt.", "r²SCAN": 0.39}]}, {"quantity": "the greatest kinetic energy of any of the slab's atoms, in eV", "methods_and_checks": ["Each value is from one trajectory of a neutral atom into a slab at rest, by Born–Oppenheimer dynamics in VASP in the functional that is named. It hasn't been checked against measurements."], "members": [{"member": "a rearranged form of amorphous Al₂O₃ with F", "r²SCAN": 8.08}, {"member": "bare amorphous Al₂O₃", "note": "Its own record lists a doubt.", "r²SCAN": 8.4}]}, {"quantity": "the potential energy at the step with the greatest force on the projectile, in eV", "methods_and_checks": ["Single points in VASP on structures from one r²SCAN trajectory for each member, counted from the slab at rest and the projectile far away. All the methods share those structures, and what an impact leaves is partly chance, so their agreement doesn't make a jump between members a trend. No such energy has been checked against a measurement."], "members": [{"member": "a rearranged form of amorphous Al₂O₃ with F", "r²SCAN": 13.52, "r²SCAN+rVV10": 13.37, "PBEsol": 13.01, "RPBE": 14.27}, {"member": "bare amorphous Al₂O₃", "note": "Its own record lists a doubt.", "r²SCAN": 8.43, "r²SCAN+rVV10": 8.26, "PBEsol": 7.97, "RPBE": 8.97}], "agreement": {"margin": 0.2, "all methods": {"on_each_member's_sign": {"agree": 2, "disagree": 0}, "on_each_pair's_order": {"agree": 1, "disagree": 0}}, "r²SCAN+rVV10 against r²SCAN": {"on_each_member's_sign": {"agree": 2, "disagree": 0}, "on_each_pair's_order": {"agree": 1, "disagree": 0}, "mean_difference": -0.16, "mean_absolute_difference_as_percent_of_the_mean_size": 1.5, "mean_absolute_difference_in_changes_between_members_as_percent_of_their_mean_size": 0.4}, "PBEsol against r²SCAN": {"on_each_member's_sign": {"agree": 2, "disagree": 0}, "on_each_pair's_order": {"agree": 1, "disagree": 0}, "mean_difference": -0.485, "mean_absolute_difference_as_percent_of_the_mean_size": 4.4, "mean_absolute_difference_in_changes_between_members_as_percent_of_their_mean_size": 1.0}, "RPBE against r²SCAN": {"on_each_member's_sign": {"agree": 2, "disagree": 0}, "on_each_pair's_order": {"agree": 1, "disagree": 0}, "mean_difference": 0.645, "mean_absolute_difference_as_percent_of_the_mean_size": 5.9, "mean_absolute_difference_in_changes_between_members_as_percent_of_their_mean_size": 4.1}}}]}